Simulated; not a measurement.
{"series": "Adsorption of compounds of C on Si(100)-(2×1), with one Cl on each dimer atom", "what_changes": "the ligands", "about": "These values are gathered from the members' own records, and the series may have further members that aren't given here. A pair of members is compared in the methods that have both. The methods disagree on it if two put it in opposite orders, each by more than any stated margin, and it's otherwise too close to tell if one is within that margin. Signs are counted likewise. A percentage is null where the mean size is within the margin. Agreement between methods doesn't show that they're right.", "quantities": [{"quantity": "adsorption energy, in eV", "methods_and_checks": ["Plane-wave PAW DFT, with one adsorbate in a periodic slab's cell. A learned potential proposed the poses, r²SCAN+rVV10 relaxed the best, and the other functionals took its lowest structure, which they relaxed again on metals and left as it was elsewhere, so another form may be lower in them. Each value is for the lowest structure found in which the adsorbate stays whole, counted from the clean slab and the free adsorbate, and is negative for binding. A member that reacted in every start, or in effect in its lowest structure, is missing. Reactions weren't searched for and no barrier was calculated, so a member with no remark on a lower product may be only metastable too. Members can also differ in their cell, as each one's coverage shows, and unlike surfaces in their slab's thickness and in how fully they're ended."], "members": [{"member": "CH4", "note": "0.8 per nm²; no bond to the surface; its class is unchecked against measurements", "r²SCAN+rVV10": -0.11, "rev-vdW-DF2": -0.1, "RPBE-D3": -0.11, "HSE06-D3": -0.12, "ωB97M-V": -0.12}, {"member": "CH3F", "note": "0.8 per nm²; no bond to the surface; its class is unchecked against measurements", "r²SCAN+rVV10": -0.17, "rev-vdW-DF2": -0.14, "RPBE-D3": -0.14, "HSE06-D3": -0.15, "ωB97M-V": -0.17}, {"member": "CH2F2", "note": "0.8 per nm²; no bond to the surface; its class is unchecked against measurements", "r²SCAN+rVV10": -0.19, "rev-vdW-DF2": -0.14, "RPBE-D3": -0.14, "HSE06-D3": -0.15, "ωB97M-V": -0.18}, {"member": "CHF3", "note": "0.8 per nm²; no bond to the surface; its class is unchecked against measurements", "r²SCAN+rVV10": -0.2, "rev-vdW-DF2": -0.14, "RPBE-D3": -0.13, "HSE06-D3": -0.15, "ωB97M-V": -0.19}, {"member": "CF4", "note": "0.8 per nm²; no bond to the surface; its class is unchecked against measurements", "r²SCAN+rVV10": -0.16, "rev-vdW-DF2": -0.11, "RPBE-D3": -0.08, "HSE06-D3": -0.1, "ωB97M-V": -0.14}], "agreement": {"margin": 0.05, "all methods": {"on_each_member's_sign": {"agree": 5, "disagree": 0}, "on_each_pair's_order": {"agree": 0, "disagree": 0, "too_close_to_tell": 10}}, "rev-vdW-DF2 against r²SCAN+rVV10": {"on_each_member's_sign": {"agree": 5, "disagree": 0}, "on_each_pair's_order": {"agree": 0, "disagree": 0, "too_close_to_tell": 10}, "mean_difference": 0.04, "mean_absolute_difference_as_percent_of_the_mean_size": 24.1, "mean_absolute_difference_in_changes_between_members_as_percent_of_their_mean_size": null}, "RPBE-D3 against r²SCAN+rVV10": {"on_each_member's_sign": {"agree": 5, "disagree": 0}, "on_each_pair's_order": {"agree": 0, "disagree": 0, "too_close_to_tell": 10}, "mean_difference": 0.046, "mean_absolute_difference_as_percent_of_the_mean_size": 27.7, "mean_absolute_difference_in_changes_between_members_as_percent_of_their_mean_size": null}, "HSE06-D3 against r²SCAN+rVV10": {"on_each_member's_sign": {"agree": 5, "disagree": 0}, "on_each_pair's_order": {"agree": 0, "disagree": 0, "too_close_to_tell": 10}, "mean_difference": 0.032, "mean_absolute_difference_as_percent_of_the_mean_size": 21.7, "mean_absolute_difference_in_changes_between_members_as_percent_of_their_mean_size": null}, "ωB97M-V against r²SCAN+rVV10": {"on_each_member's_sign": {"agree": 5, "disagree": 0}, "on_each_pair's_order": {"agree": 2, "disagree": 0, "too_close_to_tell": 8}, "mean_difference": 0.006, "mean_absolute_difference_as_percent_of_the_mean_size": 6.0, "mean_absolute_difference_in_changes_between_members_as_percent_of_their_mean_size": null}}}]}